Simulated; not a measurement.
{"formula": "BaSrTi2O6", "space_group": "Fm-3m", "property": "relaxed structure and ground state", "method": {"name": "revPBE", "program": "dft", "in_general": "The crystal is relaxed with density functional theory in a plane-wave PAW code, using revPBE, a GGA functional, with spin. DFT starts from a learned potential's guess (PET-MAD or PET-OMat) where that lies near the starting structure, and from the starting structure too where the guess goes far. A few collinear magnetic orders are tried wherever a moment survives, and the relaxation keeps the starting symmetry unless such an order lowers it. All this is at 0 K, for perfectly ordered crystals, without zero-point energy, spin–orbit coupling, a Hubbard U or long-range dispersion forces.", "caveats": ["The real crystal has Ba and Sr at random. This is an ordered cubic model of it, in which they alternate."]}, "values": {"volume_Å3_per_atom": 12.85, "density_g_per_cm3": 5.38, "formation_energy_eV_per_atom": -2.93, "band_gap_eV": 1.8, "least_direct_gap_eV": 1.8, "magnetic_order": "none"}, "structure": {"cell": {"a": 8.011}, "sites": [["Ba", "4a", 0, 0, 0], ["Sr", "4b", 0.5, 0.5, 0.5], ["Ti", "8c", 0.25, 0.25, 0.25], ["O", "24d", 0, 0.25, 0.25]], "relaxed_in": "revPBE", "starting_structure": "a guess, made by putting Sr on some of the Ba sites of a supercell of BaTiO3", "before_relaxation": {"space_group": "Fm-3m", "cell": {"a": 7.899}, "sites": [["Ba", "4a", 0, 0, 0], ["Sr", "4b", 0.5, 0.5, 0.5], ["Ti", "8c", 0.25, 0.25, 0.25], ["O", "24d", 0, 0.25, 0.25]]}}, "notes_on_the_results": {"notes": ["Relaxed BaSrTi₂O₆: space group Fm-3m, 10 atoms in the primitive cell, 12.85 Å³ per atom, 5.38 g/cm³", "Neighbours: Ba has 12 O at 2.83 Å [BaO₁₂ cuboctahedron]. Sr has 12 O at 2.83 Å [SrO₁₂ cuboctahedron]. Ti has 6 O at 2.00 Å [TiO₆ octahedron]. O has 2 Ti at 2.00 Å (180° apart), 2 Ba at 2.83 Å and 2 Sr at 2.83 Å. The shortest Ba–Ti distance is 3.47 Å and Sr–Ti 3.47 Å.", "Formation energy: −2.930 eV per atom, from bcc Ba (space group Im-3m), fcc Sr (space group Fm-3m, ferromagnetic in revPBE, unlike the real metal), hcp Ti (space group P6_3/mmc) and O₂ molecules.", "Magnetism: no moments survive from a start with parallel spins.", "Band gap (revPBE): 1.80 eV, direct, at Γ."]}, "run_times": {"this_calculation": ["The learned potential PET-MAD, first guess at the structure, which DFT may not use (10 atoms): 14 s on 4 vCPUs (AMD EPYC).", "revPBE single point, 2 runs (10 atoms): 5 s (4×4×4 k-mesh, spin-polarised) and 6 s (7×7×7 k-mesh) on 4 vCPUs (Intel Xeon).", "revPBE relaxation (10 atoms, 4×4×4 k-mesh, 5 steps): 6 s on 4 vCPUs (Intel Xeon).", "revPBE single point with band energies, 2 runs (10 atoms, 4×4×4 k-mesh): 4 s (bands at 2 k-points) and 7 s (bands at 32 k-points) on 4 vCPUs (Intel Xeon).", "Together these used 2.8 vCPU-minutes."]}}